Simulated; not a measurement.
{"formula": "Fr4TlSbCl12", "space_group": "P4/mmm", "property": "orbital make-up of the electronic states", "method": {"name": "r²SCAN+rVV10, with Löwdin's projections of the states", "program": "our DFT code", "known_error": "In our tests on 61 crystals, our DFT code and VASP agreed within 0.05 eV on a centre and 1 point on a share nine times in ten, but another choice of orbitals often changes a share by 10 to 60% of itself, and typically moves a centre by 0.1 eV, or by 0.3 for an early metal's d and 0.7 for a metal's p."}, "notes": ["Our DFT code projects the states on free atoms' orbitals, made orthogonal by Löwdin's method, and our own script averages over energy, so counts and shares are approximate.", "A shell's centre is the mean energy of the middle 80% of its filled states, over all its element's atoms, and its marks are the means around their 10% and 90% points. Its count includes its share of the bonds, so a formally empty shell has one too.", "Energies are from the valence-band top, and states are counted down to −17 eV. A shell may have gaps between its marks, so its centre is a mean and needn't be a level. Weight in a distant band can pull a mark far out, and the centre too.", "The shares of the highest filled and the lowest empty state are means over any states that are degenerate with them. Those within 0.3 eV can differ, since a flatter band nearby can outweigh that state.", "The rest of the states lies in shells that aren't named, such as most elements' outer s, or in no orbital, as between the atoms. Most metals' empty p shells aren't projected on, so their neighbours' counts and shares take in part of that weight.", "These states are calculated without spin–orbit coupling, which would split Sb 5p and Tl 6p.", "The remaining notes are on the crystal's structure and ground state.", "Nearly all the compounds of Fr from which the hull is built are copies of like elements' compounds, so a missing competing phase is likelier than usual.", "The gap of a halide in r²SCAN+rVV10 is typically 25 to 35% too narrow, by our tests."], "values": {"filled_shells": {"Tl 6s": {"electrons_per_atom": 1.0, "centre_eV": -5.35, "lower_mark_eV": -11.9, "upper_mark_eV": -4.8}, "Tl 6p": {"electrons_per_atom": 1.4, "centre_eV": null, "lower_mark_eV": null, "upper_mark_eV": -1.8}, "Sb 5s": {"electrons_per_atom": 1.3, "centre_eV": -11.14, "lower_mark_eV": -16.5, "upper_mark_eV": -9.0}, "Sb 5p": {"electrons_per_atom": 2.2, "centre_eV": null, "lower_mark_eV": null, "upper_mark_eV": -4.8}, "Cl 3p": {"electrons_per_atom": 5.5, "centre_eV": -1.72, "lower_mark_eV": -4.3, "upper_mark_eV": -0.4}}, "shares_within_0.3_eV_of_the_valence_band_top_percent": {"Cl 3p": 97, "the rest": 3}, "shares_within_0.3_eV_of_the_conduction_band_bottom_percent": {"Cl 3p": 63, "Sb 5s": 32, "Tl 6s": 1, "the rest": 4}, "shares_of_the_highest_filled_state_percent": {"Cl 3p": 96, "the rest": 4}, "shares_of_the_lowest_empty_state_percent": {"Cl 3p": 59, "Sb 5s": 30, "Tl 6s": 3, "the rest": 8}}, "structure": {"cell": {"a": 7.421, "c": 10.357}, "sites": [["Fr", "4i", 0, 0.5, 0.232], ["Tl", "1a", 0, 0, 0], ["Sb", "1d", 0.5, 0.5, 0.5], ["Cl", "2g", 0, 0, 0.2545], ["Cl", "2h", 0.5, 0.5, 0.2689], ["Cl", "4j", 0.2479, 0.2479, 0], ["Cl", "4k", 0.2714, 0.2714, 0.5]], "relaxed_in": "r²SCAN+rVV10", "starting_structure": "a guess, made by putting other elements into another crystal's structure, with its cell estimated from like compounds, by learned potentials and a fit to DFT's volumes"}, "ground_state": {"method": "r²SCAN+rVV10", "program": "our DFT code", "energy_above_hull_meV_per_atom": 0, "magnetic_order": "none"}, "notes_on_the_results": {"notes": ["Part of Tl 6p lies far down, among the s bands, which pull its lower mark down to −13.4 eV, and can pull its centre too, which comes out at −6.49 eV, so neither is given as a value.", "Part of Sb 5p lies far down, among the s bands, which pull its lower mark down to −15.3 eV, and can pull its centre too, which comes out at −8.08 eV, so neither is given as a value."]}, "run_times": {"this_property": ["Our DFT code, r²SCAN+rVV10 single point with density of states (18 atoms, 48 k-points, 384-point k-mesh for the density of states): 44 s on 16 vCPUs (Intel Xeon)."]}}